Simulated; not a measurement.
{"formula": "RhPt3Al2", "space_group": "Pmc2_1", "property": "plasma frequency and Fermi velocity", "method": {"name": "r²SCAN", "program": "The DFT code and BoltzTraP2 26.3.1", "known_error": "In our tests on 28 metals, its plasma frequencies missed the measured ones by 13% in the median and were mostly too high, most of all in the magnets Fe and FeSn, at 1.7 and 2.6 times the measured."}, "notes": ["BoltzTraP2 interpolated the bands from 525 irreducible k-points. The sums over the Fermi surface are at 300 K, without spin–orbit coupling. The plasma frequency is Drude's, unscreened. All electrons are taken to have one mean free path λ, which isn't calculated. Correlations that make electrons heavier are left out."], "structure": {"cell": {"a": 4.073, "b": 7.835, "c": 5.381}, "sites": [["Rh", "2a", 0, 0.0341, 0], ["Pt", "2a", 0, 0.3163, 0.3729], ["Pt", "2b", 0.5, 0.1803, 0.7041], ["Pt", "2b", 0.5, 0.4635, 0.078], ["Al", "2a", 0, 0.3461, 0.8542], ["Al", "2b", 0.5, 0.143, 0.2268]], "relaxed_in": "r²SCAN", "starting_structure": "a guess, made by putting other elements into another crystal's structure, and relaxing or resizing it with learned potentials"}, "values": {"plasma_frequency_eV": 3.36, "rms_fermi_velocity_1e5_m_per_s": 3.86, "resistivity_times_mean_free_path_1e-16_ohm_m2": 18.6, "lowest_plasma_frequency_eV": 2.94, "highest_plasma_frequency_eV": 4.04, "resistivity_times_mean_free_path_along_best_axis_1e-16_ohm_m2": 14.2, "resistivity_times_mean_free_path_along_worst_axis_1e-16_ohm_m2": 25.2}, "ground_state": {"method": "r²SCAN", "program": "dft", "energy_above_hull_meV_per_atom": 10, "magnetic_order": "none"}, "notes_on_the_results": {"notes": ["The plasma frequency is 4.04 eV along b, 3.00 along c and 2.94 along a, with a root mean square of 3.36. On their own k-mesh, these sums have 0.42 states per eV and atom at the Fermi level.", "The resistivity times λ is 14.2 × 10⁻¹⁶ Ω m² along b, 19.7 along c and 25.2 along a, with a harmonic mean of 18.6."]}, "run_times": {"this_property": ["r²SCAN single point with band energies, 5 runs (12 atoms, 280 k-points): from 17 s (bands at 90 k-points) to 26 s (bands at 320 k-points) on 16 vCPUs (AMD EPYC), summing to 1.9 min.", "BoltzTraP2, band interpolation and Boltzmann transport, 3 runs (12 atoms, 7 bands): from 5 s (90 irreducible k-points) to 6 s (525 irreducible k-points) on 4 vCPUs (AMD EPYC), summing to 16 s.", "Together these used 31 vCPU-minutes."]}}